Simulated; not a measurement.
{"formula": "MgZn2TeO6", "space_group": "C2/c", "property": "Bader charges", "method": {"name": "r²SCAN, with Bader's analysis of the density", "program": "our DFT code", "known_error": "In our tests on over 100 crystals, our DFT code's and VASP's mean charges of an element differed by 0.01 e in the median, and by about 0.3 e at most, in perchlorates, where our DFT code's match a calculation with all the electrons."}, "notes": ["Sites are numbered by element in the order of the structure's list, and are given only where an element's atoms differ by 0.05 e or more.", "A Bader charge is not an oxidation state: in a salt it's usually smaller, and in an alloy it also counts how the atoms share the space.", "Our own script averages the atoms' charges, and gives any maximum of the density on a bond between two like atoms of a non-metal or metalloid to those atoms.", "The values leave out spin–orbit coupling.", "The remaining notes are on the crystal's structure and ground state.", "The gap in r²SCAN is typically 20 to 30% too narrow, by our tests."], "structure": {"cell": {"a": 9.642, "b": 8.989, "c": 5.307, "beta": 97.73}, "sites": [["Mg", "4e", 0, 0.0862, 0.25], ["Zn", "8f", 0.1866, 0.4026, 0.2977], ["Te", "4e", 0, 0.7377, 0.25], ["O", "8f", 0.1047, 0.2463, 0.0799], ["O", "8f", 0.1086, 0.0973, 0.6258], ["O", "8f", 0.1258, 0.406, 0.6387]], "relaxed_in": "r²SCAN", "starting_structure": "a guess, made by putting other elements into another crystal's structure, and relaxing or resizing it with learned potentials"}, "values": {"mean_charges_e": {"Mg": 1.76, "Zn": 1.36, "Te": 3.44, "O": -1.32}, "charges_of_unlike_sites_e": {"O1": -1.31, "O2": -1.38, "O3": -1.27}, "mean_basin_volumes_Å3": {"Mg": 4.7, "Zn": 10.4, "Te": 8.5, "O": 13.3}}, "ground_state": {"method": "r²SCAN", "program": "our DFT code", "energy_above_hull_meV_per_atom": 0, "magnetic_order": "none"}, "run_times": {"this_property": ["Our DFT code, r²SCAN single point with Bader charges (20 atoms, 180 k-points): 13 s on 16 vCPUs (AMD EPYC)."]}}